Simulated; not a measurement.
{"reaction": "MoO2Br2 + Si(NH2)3 → MoOBr2 + Si(O)(NH2)3", "site": "Si(NH2)3 stands for a K centre, which is a threefold Si with an unpaired electron. The surface is silicon nitride.", "what": "Abstraction. It breaks Mo–O, and makes Si–O.", "about": "In area-selective deposition, unwanted growth often starts at a few sites or flaws of the surface that should stay bare. This is one first reaction at such a site, of a precursor, a fragment of one, an inhibitor, a co-reactant or a by-product. The second reactant is a small molecule that stands for one site of a surface, and its other groups only cap the bonds that would go on into the solid. It's free in the gas, so it lacks the solid's stiffness, crowding and neighbouring sites, and a cap that bends round and binds can set a value or a trend. Each molecule is taken as a monomer, though some dimerise, as many of Al's do. The entropies and rates are those of two free molecules, so they don't give a chance of sticking to a surface. The reaction was listed by rule, so the same pair may react faster in another way, and its molecules may never have been made. A complex may be held by a cap, and needn't be the lowest. Formulas show which atoms were joined at the start, and no multiple bonds.", "method": {"program": "PySCF 2.15.1, in Gaussian basis sets with density fitting. Elements beyond Kr have scalar-relativistic core potentials, and lighter ones no relativity.", "search": "The learned potential OrbMol-v2 searched each molecule's shapes, conformers and spins. It sought the path from random guesses with the bonds half made, and by drawing the free molecules together, and followed each saddle down on both sides. Isomers of one complex are taken to interconvert freely.", "structures": "The lowest few forms of each molecule and the lowest path's saddles were relaxed in ωB97X-D3(BJ), in def2-TZVP with def2-SVP on C and H. So were that path's intermediates, and the reactants' complex and the deepest one where the potential binds them by over 34 kJ/mol, in one whole spin. That functional also gave the harmonic vibrations (by finite differences), the dipoles, the Mayer bond orders and the Hirshfeld charges, whose free atoms are spherical, spin-restricted Hartree–Fock ones.", "energies": "Single points on those structures in def2-TZVPD, with no counterpoise correction. ωB97M-V is the main method, and each molecule has the spin that is lowest in it. Open shells are unrestricted, and so is a singlet saddle, pair's complex or molecule with a partly filled d shell, where ωB97X-D3(BJ) finds that lower. Those states were tested for stability only in that functional, from which the others start. The d⁰ molecules of Cr, Ru and Os were tested too, unless a doubt says otherwise, but are taken as open shells only where all four functionals prefer that by 8 kJ/mol or more, since exact exchange favours it. Other singlet molecules are restricted and untested. r²SCAN has no exact exchange, and usually puts barriers too low. Spin–orbit coupling is left out, but for the levels of free O, OH and halogen atoms, which are from separate first-order PBE0 runs in our DFT code.", "CCSD(T)": "On restricted Hartree–Fock orbitals with a frozen core, in def2-TZVPP, plus MP2's change on going to def2-QZVPP. It isn't extrapolated to a complete basis. Transition metals' outer s and p shells, and the d shells of Ga to Br and In to I, are correlated in these valence bases with no counterpoise correction, which overbinds their saddles and complexes (by up to 26 kJ/mol, or 39%, in a few tests in MP2).", "thermal_terms": "Ideal gases at 1 bar, of rigid rotors with unscaled harmonic vibrations, each in one conformer. The entropy of modes under about 100 cm⁻¹ is damped by Grimme's formula. All the methods share these terms."}, "known_errors": ["Against measurements on small molecules, ωB97M-V missed three of our five marks. Its reaction enthalpies are off by 7 kJ/mol on average (8%) in 27 cases with no transition metal, which passed, and by 20 (24%) in 14 with one, which missed. Its 16 rates of abstraction are off threefold on average, which passed. Its 12 other rates are off twentyfold, and their changes between like cases by 106%, which missed. The worst are its only two of transition metals: Ti(NMe2)4 with NH3 is ten million times too slow, for no known reason, and Fe(CO)4 with H2, which changes spin, 20,000 times too fast. Its 20 activation energies are off by 7 kJ/mol (42%), which missed. In that order CCSD(T), which lacks that Ti case, is off by 6%, 16%, elevenfold, eightfold and 21%. Four more cases have no calculated rate. Nearly all the rates are of silanes and germanes, and none is of Mo, W, Ru, Rh or Ir, nor of an exchange between centres, a silylation, an addition to an oxo or a transfer of O.", "In 47 random cases with a rate, most of them small, a separate search from other random starts gave one over ten times higher in 1 (2%), by 300,000 times, and over ten times lower in 2.", "DFT refines only the potential's lowest saddle for a stage, unless that fails. ", "No site's model was checked against a measurement on a surface. So a small difference between two sites may be chance."], "molecules": {"MoO2Br2": {"spin": "singlet", "reacting_bonds": ["Mo–O 1.66 Å, order 2.00"], "charges_e": ["Mo +0.83"], "dipole_D": 1.25, "symmetry_number": 2}, "Si(NH2)3": {"spin": "doublet", "dipole_D": 0.23, "symmetry_number": 3}, "MoOBr2": {"spin": "triplet", "other_spins_over_it_kJ_mol": {"singlet, as one determinant that mixes spins (⟨S²⟩ is 0.90 in ωB97M-V), so the pure spin's gap can be twice this": {"ωB97M-V": 28.1, "PW6B95-D3(BJ)": 25.6, "PBE0-D3(BJ)": 28.4, "r²SCAN-D4": 24.3}}, "charges_e": ["Mo +0.67"], "dipole_D": 0.15, "symmetry_number": 2}, "Si(O)(NH2)3": {"spin": "doublet", "reacting_bonds": ["Si–O 1.67 Å, order 1.16"], "charges_e": ["Si +0.47"], "dipole_D": 2.33, "symmetry_number": 1}}, "reaction_enthalpy_at_298_K_kJ_mol": {"ωB97M-V": 43.8, "PW6B95-D3(BJ)": 70.2, "PBE0-D3(BJ)": 77.6, "r²SCAN-D4": 112.5, "CCSD(T)": 91.5, "range": "68.7 kJ/mol, 87% of their mean size", "signs": "agree"}, "of_which_zero_point_kJ_mol": -0.6, "reaction_entropy_at_298_K_J_mol_K": 20.2, "ωB97M-V_reaction_free_energy_at_1_bar_kJ_mol": {"100 °C": 36.4, "200 °C": 34.4, "300 °C": 32.5, "400 °C": 30.6}, "paths": [{"whole_spin": "doublet", "tries": 248, "path": "The lowest found, which DFT didn't confirm whole, so it has no rate. A lower one may exist.", "stages": [{"no_barrier": "On the potential the free reactants can fall together into an intermediate with both the old and the new bonds with no barrier. ωB97X-D3(BJ) single points at 19 places on that approach, from +4 to -352 kJ/mol over those molecules in their lowest spins, show none over 4 kJ/mol, though one between two of them wouldn't show, and that functional and basis tend to bind more than ωB97M-V does."}, {"no_saddle_in_DFT": "The potential has one between an intermediate with both the old and the new bonds and the products' complex. DFT converged no saddle from it.", "electronic_energy_of_the_potentials_saddle_over_the_free_reactants_kJ_mol": {"ωB97M-V": 43.1, "PW6B95-D3(BJ)": 63.8, "PBE0-D3(BJ)": 73.4, "r²SCAN-D4": 111.0, "range": "67.9 kJ/mol, 93% of their mean size", "signs": "agree"}}], "lowest_complexes_found": [{"what": "the products' complex", "enthalpy_over_the_free_reactants_at_298_K_kJ_mol": {"ωB97M-V": -389.9, "PW6B95-D3(BJ)": -363.9, "PBE0-D3(BJ)": -357.3, "r²SCAN-D4": -325.0, "range": "64.9 kJ/mol, 18% of their mean size", "signs": "agree"}, "entropy_at_298_K_J_mol_K": -195.0, "parting": ["Mo–O 1.94 Å, order 0.80"], "forming": ["Si–O 1.63 Å, order 1.22"], "other_bonds_between_the_two": ["Mo–N 2.24 Å, order 0.50"], "charge_on_the_first_reactants_atoms_e": -0.43, "spin_on_them": 0.98}, {"what": "the reactants' complex", "enthalpy_over_the_free_reactants_at_298_K_kJ_mol": {"ωB97M-V": -136.3, "PW6B95-D3(BJ)": -110.3, "PBE0-D3(BJ)": -110.3, "r²SCAN-D4": -83.0, "range": "53.3 kJ/mol, 48% of their mean size", "signs": "agree"}, "entropy_at_298_K_J_mol_K": -167.8, "parting": ["Mo–O 1.71 Å, order 1.69"], "forming": ["Si–O 3.78 Å, order 0.00"], "other_bonds_between_the_two": ["O–H 1.68 Å, order 0.12", "O–H 1.68 Å, order 0.12"], "charge_on_the_first_reactants_atoms_e": -0.66, "spin_on_them": 1.0}]}], "doubts": ["Some of these results are doubtful; see the notes after them."], "notes_on_the_results": {"doubts": ["The pair has a bound form at -390 kJ/mol in ωB97M-V, far under both the free reactants and the products. Unless only a cap holds that, the molecule may stay on the site instead, or react in another way.", "On the potential the doublet saddle's descent towards the products stops in a strained form, about 26 kJ/mol over them. The way between the two wasn't sought, so the barrier may be higher.", "At 100 °C and 1 bar a complex's free energy in ωB97M-V is 316 kJ/mol under both the free reactants' and the products'. So once collisions have cooled it the pair can be held there."]}, "run_times": ["search over shapes, conformers and spins, with the learned potential OrbMol-v2, 4 runs (4 to 11 atoms): 17 to 40 s each on 4 vCPUs (AMD EPYC, Intel Xeon).", "ωB97X-D3(BJ) relaxations and vibrations, and single points in four functionals, in PySCF, 3 runs (5 to 11 atoms): 205 to 674 s each on 8 vCPUs (AMD EPYC, Intel Xeon).", "ωB97X-D3(BJ) relaxations and vibrations, and single points in four functionals, in PySCF (4 atoms): 697 s on 16 vCPUs (AMD EPYC).", "search for a reaction's path, with the learned potential OrbMol-v2, 2 runs (15 atoms): 476 to 515 s each on 16 vCPUs (AMD EPYC).", "ωB97X-D3(BJ) single points along a path, in PySCF (15 atoms): 2,182 s on 16 vCPUs (AMD EPYC).", "a saddle search in PySCF, with no result as it passed its time limit: 60,004 s on 16 vCPUs (AMD EPYC).", "ωB97X-D3(BJ) saddle search and vibrations, and single points in four functionals, in PySCF (15 atoms): 42,368 s on 32 vCPUs (Intel Xeon).", "ωB97X-D3(BJ) relaxation of a complex, its vibrations, and single points in four functionals, in PySCF, 3 runs (15 atoms): 3,537 to 4,519 s each on 16 vCPUs (AMD EPYC, Intel Xeon).", "CCSD(T) in a triple-zeta basis, and MP2 in that and a quadruple-zeta one, in PySCF, 2 runs (5 to 10 atoms): 573 to 796 s each on 8 vCPUs (AMD EPYC).", "CCSD(T) in a triple-zeta basis, and MP2 in that and a quadruple-zeta one, in PySCF, 2 runs (4 to 11 atoms): 713 to 1,048 s each on 16 vCPUs (AMD EPYC)."]}